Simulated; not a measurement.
{"formula": "LiBaLaS3", "space_group": "Pnma", "property": "band gap", "method": {"name": "HSE06, without phonons or spin–orbit coupling, but for the values that name the coupling", "program": "dft", "known_error": "In our tests on 150 semiconductors to which it gave 1 to 4 eV, HSE06 missed the measured gap by 0.3 eV on average, and was up to about 1 eV too narrow in ionic ones."}, "caution": "The crystal's structure or ground state is in some doubt; see the notes after the results.", "structure": {"cell": {"a": 11.445, "b": 4.343, "c": 11.734}, "sites": [["Li", "4c", 0.2495, 0.25, 0.2097], ["Ba", "4c", 0.1816, 0.25, 0.4947], ["La", "4c", 0.0088, 0.25, 0.8212], ["S", "4c", 0.1115, 0.25, 0.0564], ["S", "4c", 0.2713, 0.25, 0.7934], ["S", "4c", 0.4513, 0.25, 0.153]], "relaxed_in": "r²SCAN", "starting_structure": "a guess, made by putting other elements into another crystal's structure, and relaxing or resizing it with learned potentials"}, "values": {"band_gap_eV": 2.73, "gap_type": "direct", "valence_top_at": "Γ", "conduction_bottom_at": "Γ", "least_direct_gap_eV": 2.73, "band_gap_with_spin_orbit_eV": 2.7}, "ground_state": {"method": "r²SCAN", "program": "dft", "energy_above_hull_meV_per_atom": 0, "band_gap_eV": 2.23, "magnetic_order": "none"}, "notes_on_the_results": {"notes": ["The gap with spin–orbit coupling is HSE06's, less the 0.03 eV that the coupling takes from the gap in r²SCAN on this structure.", "The remaining notes are on the crystal's structure and ground state.", "Learned potentials relaxed some other structures of this formula and put them higher, and DFT didn't calculate them, so one may still be lower."]}, "run_times": {"this_property": ["HSE06 single point with band energies (24 atoms, 24 k-points, bands at 3 k-points): 39 s on 32 vCPUs (Intel Xeon).", "r²SCAN+SOC single point with band energies (24 atoms, 20 k-points, with a search for the band edges over many further k-points): 65 s on 16 vCPUs (Intel Xeon).", "Together these used 38 vCPU-minutes.", "Of these, the runs added for a study of the band edges with spin–orbit coupling (methods run: r²SCAN+SOC) used 17 vCPU-minutes.", "A calculation may also rest on runs that weren't added for it."]}}